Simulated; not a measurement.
{"title": "Electromigration barriers: the Zr antisite with a vacancy in Al3Zr", "crystal": {"formula": "Al3Zr", "structure": "D023", "space group": "I4/mmm (139)", "r²SCAN conventional cell's edges in Å, and its angles": [4.002, 4.002, 17.224, 90.0, 90.0, 90.0]}, "method": "Plane-wave PAW DFT in our DFT code, in a periodic cell of 200 sites, at the perfect crystal's lattice at 0 K, with no spin–orbit coupling or zero-point energy. The learned potential PET-MAD proposed the starting structures, and gives none of the values. Structures and vibrations are r²SCAN's, without spin, with 0.25 eV of Gaussian smearing and k-points about 0.24 Å⁻¹ apart. Energies are single points on an interpolated mesh that is three times as fine, extrapolated from 0.15 eV of smearing to none, each with a search for lower electronic and magnetic states at 0.36 Å⁻¹. PBEsol and RPBE take those structures, scaled to their own volumes of the crystal. The smooth cutoff's middle is 360 eV in r²SCAN and 360 eV in the others. Each energy is corrected to zero pressure, by r²SCAN's stress and bulk modulus. In our usual cell, of 128 sites, one of the defect's hops couldn't be followed, so the whole search was repeated in this wider one. The runs below include every cell's, and our tests of size began from the usual cells. The chemical potentials, and the isolated defects of its binding energy, come from a bulk cell of 128 sites. The vibrations of form 2, the saddle of hop 5, the saddle of hop 14 and the saddle of hop 17 were run separately, in 86 minutes on an H100, and aren't among its listed runs.", "lab_check": "This method missed its lab check. The main method differed from the measured values of 12 energies of vacancies' formation and migration by 12% on average; 5 elements' activation energies of self-diffusion by 3% on average; 5 elements' diffusion coefficients at high temperatures by a factor of 6.9 on average (all too low); 7 tracers' activation energies in compounds by 27% on average (5 too high); and 4 tracers' diffusion coefficients in compounds by a factor of 110 on average (all too low). Those are in Al, Co, Cu, Mo, MoSi2, Ni2Si, Ni3Al, NiAl, TiAl and W, and we found no firm value for Ru, Rh or Ir. Only the compounds' tracers were outside our limits. Compounds were taken as exactly stoichiometric, though a slight excess of one element can move their energies by more than these misses.", "our_tests": "In r²SCAN, in five or six crystals of high symmetry, cells of over twice the size moved 24 single defects' formation energies by 2% on average (0.13 eV at most), and 10 vacancies' barriers by 2% (0.08 eV). One of those cells' 9 searches for an interstitial missed its lowest form, by 0.2 eV. Denser k-points moved such energies by under 1% on average, and prefactors by up to threefold. A second search, on another potential, repeated 20 of 20 defects' barriers, and VASP's single points differed on 13 by under 1% on average (0.04 eV at most). A search can still miss a lower form or route. ", "about": "As this defect travels it carries 2 Al atoms the other way and 1 Zr atom with it. A migration barrier is the highest saddle of the lowest route found on which the defect advances without end, over the lowest form that has the same atoms, which needn't lie on that route. How much it carries depends on its number too, so the activation energy adds its formation energy, with atoms taken from or given to the bulk. That is an effective energy at 300 °C, with the chemical potentials that the bulk's single defects set at the exact composition. Rates are from classical harmonic transition-state theory, with the forms in equilibrium with each other, and are poor for barriers under about 0.15 eV. All methods use r²SCAN's vibrations of all the free atoms, in which any mode under 1.0 THz counts as that, but for a saddle's unstable one. Diffusion is that of a walk on the listed hops. A hop with no prefactor of its own takes that of r²SCAN's limiting one, and a form with no vibrations of its own takes the entropy of r²SCAN's lowest. The walk's count of parallel paths can be threefold off. The temperatures stand for a working chip, an accelerated test and the hottest step in making its wiring, at zero pressure. The current's force isn't calculated here. Lengths are in Å, volumes in Å³, charges in e and moments in μB. Bader charges are rough, and are left out where the program found their basins unstable.", "search": {"about": "The potential tried hops of near atoms of either element into an empty site, and of two in a chain where one alone fell back. The defect had to stay within about 5 Å across, with at most three further misplaced atoms or empty sites. It sought no saddle over 7 eV. r²SCAN screened the likely hops by single points, and refined the lowest routes by climbing-image elastic bands.", "on the potential": {"forms": 194, "elastic bands": 289}, "in r²SCAN": {"single points": 52, "relaxations": 18, "elastic bands": 17}}, "effective formation energy of its lowest form, eV": {"r²SCAN": 3.09, "PBEsol": 3.1, "RPBE": 2.7, "spread": "0.39 eV, or 13% of their mean size"}, "binding energy of form 1 against its parts far apart (Al vacancy and Zr on Al's site), in eV, positive if bound": {"r²SCAN": 0.12, "PBEsol": 0.11, "RPBE": 0.12}, "supercell": [[-10.004, 10.004, -8.6122], [-10.004, 10.004, 8.6122], [10.004, 10.004, -8.6122]], "perfect crystal, in r²SCAN": {"Al": {"mean Bader charge": -0.28, "mean Bader volume": 17.47}, "Zr": {"mean Bader charge": 0.82, "mean Bader volume": 16.5}}, "forms, with energies over each method's lowest": [{"form": 1, "energy, eV": {"r²SCAN": 0.0, "PBEsol": 0.0, "RPBE": 0.0}, "in r²SCAN": {"parts": [{"part": "Al vacancy", "site's multiplicity and symmetry": "4, 4mm", "neighbours": {"Al": "1 at 2.82, 3 at 2.90, 2 at 2.92, 2 at 2.94", "Zr": "4 at 2.86"}, "neighbours in the perfect cell": {"Zr": "4 at 2.83", "Al": "4 at 2.93, 4 at 2.95"}, "neighbours' mean Bader charges": {"Al": -0.33, "Zr": 0.85}}, {"part": "Zr on Al's site", "site's multiplicity and symmetry": "4, 4mm", "neighbours": {"Al": "1 at 2.84, 3 at 2.87, 1 at 3.02, 3 at 3.04", "Zr": "2 at 2.93, 2 at 2.96"}, "Bader charge": 0.65, "Bader volume": 17.2}], "the parts' distances from each other, from an antisite's lattice site": [4.0], "structure": {"elements, in order": "Al148Zr51", "positions": [[-8.0128, 10.0059, -8.5935], [-0.0001, 1.991, 0.0225], [-7.9129, 10.0087, -4.314], [-10.004, 12.1303, -4.267], [-10.0041, 10.0096, 2.1124], [-1.9983, 3.999, 0.0098], [-3.9941, 6.0027, 0.0021], [-12.0352, 14.0392, -4.2868], [-14.0205, 16.0179, -4.303], [-14.0082, 14.0297, -2.1481], [-13.9981, 14.0026, 2.1542], [-8.0058, 14.0031, -8.6024], [0.0, 6.0009, 0.007], [-7.973, 14.0392, -4.2869], [-10.0041, 15.9917, -4.2673], [-10.004, 14.0032, 2.183], [-5.9921, 8.0097, 0.0085], [-8.0282, 10.0129, -0.0493], [-6.0105, 8.0105, 4.3055], [-8.0073, 10.0074, 4.2979], [-8.0081, 8.0103, 6.454], [-7.9937, 7.9959, -6.4474], [-3.9996, 10.0024, -8.6137], [-6.004, 12.0006, -8.6047], [-3.9869, 10.0041, -4.3031], [-5.9681, 12.0296, -4.3059], [-5.9849, 10.002, -2.1502], [-6.0075, 10.0071, 2.1552], [-1.9973, 8.0027, 0.0042], [-3.9875, 10.0054, -0.0019], [-12.0039, 18.0063, -4.302], [-14.008, 20.0071, -4.3049], [-14.0104, 18.0109, -2.1599], [-3.997, 8.0001, -6.4493], [0.0, 10.0029, -8.6163], [-2.0002, 11.9999, -8.6153], [0.0, 10.0022, -4.3077], [-1.9954, 12.007, -4.3072], [-1.9939, 10.0032, -2.1679], [-12.0031, 20.0069, -6.4419], [-8.0069, 18.0067, -8.608], [-0.0001, 10.0046, -0.003], [-8.0043, 18.0063, -4.302], [-10.0041, 20.0035, -4.3045], [-10.004, 17.9718, -2.1616], [0.0, 7.9991, -6.4598], [3.9996, 10.0023, -8.6137], [2.0001, 11.9999, -8.6153], [3.9869, 10.0041, -4.3031], [1.9953, 12.007, -4.3072], [1.9938, 10.0032, -2.1678], [-8.0051, 20.0069, -6.4418], [8.0128, 10.006, -8.5934], [6.004, 12.0005, -8.6047], [-2.0911, 20.0126, -12.9263], [-4.036, 22.0336, -12.9181], [-4.0192, 20.006, -10.7623], [-3.9966, 20.0111, -6.4569], [-10.004, 11.9983, -0.0802], [-11.9833, 14.0161, -0.0155], [-10.004, 12.0013, 4.3032], [-12.0018, 13.9984, 4.3078], [-11.9989, 12.0013, 6.456], [-12.0129, 12.0183, -6.4207], [-5.9967, 11.9961, 0.0049], [-8.0248, 14.0161, -0.0155], [-6.0102, 12.0007, 4.3021], [-8.0063, 13.9983, 4.3078], [-8.0092, 12.0014, 6.4562], [-7.9953, 12.0183, -6.4212], [-3.9997, 13.9982, -8.6152], [-6.0101, 16.0068, -8.61], [-3.9884, 14.0175, -4.3072], [-5.9876, 16.0179, -4.303], [-5.9999, 14.0296, -2.1484], [-6.01, 14.0027, 2.1542], [-1.998, 12.0052, -0.0014], [-3.9926, 14.0066, -0.0025], [-12.0057, 22.0038, -4.3055], [-14.0177, 23.9987, -4.3089], [-14.0086, 22.0047, -2.1691], [-3.9966, 12.0057, -6.4403], [0.0, 13.9938, -8.616], [-1.9964, 16.001, -8.6064], [0.0, 14.0106, -4.3062], [-1.9945, 16.0156, -4.3075], [-1.9966, 14.0114, -2.1703], [-12.0062, 24.0067, -6.4446], [-8.0061, 22.0092, -8.6135], [0.0, 14.0066, -0.0026], [-8.0025, 22.0037, -4.3055], [-10.0041, 23.9985, -4.3011], [-10.0041, 22.0015, -2.1695], [0.0, 12.0028, -6.4501], [3.9996, 13.9982, -8.6152], [1.9963, 16.001, -8.6064], [3.9885, 14.0175, -4.3071], [1.9944, 16.0155, -4.3075], [1.9965, 14.0114, -2.1704], [-8.002, 24.0067, -6.4446], [-14.0025, 16.0164, -0.0038], [-16.009, 18.0103, 0.0038], [-3.9884, 5.9905, -4.3099], [-5.9705, 7.9844, -4.3085], [-5.9768, 5.9786, -2.1574], [-6.0062, 6.0075, 2.1739], [-10.004, 15.9793, -0.03], [-12.0086, 18.0009, -0.0043], [0.0, 6.0003, -4.3025], [-1.9958, 7.9984, -4.3091], [-1.9958, 5.9959, -2.1631], [-12.0061, 16.0072, -6.4197], [-6.0055, 16.0164, -0.0037], [-7.9995, 18.0008, -0.0043], [3.9884, 5.9906, -4.3099], [1.9957, 7.9985, -4.3091], [1.9957, 5.9959, -2.1632], [-8.0022, 16.0072, -6.4194], [-4.012, 18.0138, -8.6036], [-6.0166, 20.0095, -8.6141], [-3.9935, 18.0146, -4.3067], [-6.0002, 20.0071, -4.3049], [-5.9977, 18.0109, -2.1599], [3.9969, 8.0001, -6.4493], [-1.9981, 16.0107, 0.003], [-3.9992, 18.0103, 0.0037], [-2.0232, 15.9779, -12.9204], [-4.0336, 17.9885, -12.9207], [-4.0273, 15.9827, -10.7694], [-3.9979, 16.0116, -6.4383], [0.0, 18.0382, -8.6598], [-1.9759, 20.017, -8.6614], [0.0, 18.0143, -4.314], [-1.9967, 20.0114, -4.3143], [-1.9959, 18.0144, -2.1581], [-2.0104, 18.0, -15.0599], [-8.006, 26.0148, -8.6091], [0.0, 18.0196, 0.0163], [2.0232, 15.9778, -12.9204], [0.0, 17.9231, -12.9312], [0.0, 16.0066, -10.771], [0.0, 16.0126, -6.4533], [-4.0073, 22.0001, -8.6073], [-6.0115, 24.0106, -8.6147], [-3.9938, 22.0047, -4.3101], [-5.9905, 23.9986, -4.3089], [-5.9995, 22.0046, -2.1691], [3.9965, 12.0057, -6.4404], [-10.0041, 10.004, -6.4896], [-10.0041, 10.0064, 6.573], [-4.0169, 4.0109, 2.0343], [-3.9917, 3.9906, -2.0354], [-10.0041, 14.0081, -6.5499], [0.0, 3.9959, -2.0324], [-8.003, 8.005, 2.0394], [-7.9219, 7.9336, -2.0576], [-5.9976, 10.0036, -6.5618], [-16.0125, 20.0098, -2.0385], [-4.0032, 8.0083, 2.042], [-3.9883, 8.0005, -2.0413], [-1.9992, 10.0024, -6.5721], [-12.0014, 20.0012, -2.0474], [-10.0041, 18.0087, -6.5686], [0.0, 8.0005, -2.0419], [1.9991, 10.0024, -6.5721], [-8.0067, 20.0012, -2.0474], [5.9976, 10.0036, -6.5618], [-3.9956, 20.0098, -2.0385], [-12.0018, 12.0103, 2.0403], [-12.089, 12.0632, -2.0568], [-8.0063, 12.0103, 2.0403], [-7.919, 12.0632, -2.0568], [-5.9872, 14.0149, -6.5779], [-6.0124, 13.9947, -10.6476], [-4.0007, 12.0022, 2.0429], [-3.9929, 12.0103, -2.0445], [-1.9962, 14.0062, -6.5723], [-2.0003, 13.9979, -10.658], [-10.0041, 22.0091, -6.5714], [0.0, 12.0078, -2.0493], [1.9961, 14.0061, -6.5723], [2.0003, 13.9979, -10.658], [-15.9972, 15.997, 2.0358], [-16.0158, 16.0141, -2.0405], [-11.9986, 16.004, 2.0449], [-12.0264, 16.022, -2.0389], [-8.0095, 16.004, 2.045], [-7.9816, 16.0221, -2.0389], [-6.0009, 18.0124, -6.5702], [-6.0158, 18.0046, -10.6534], [-4.0109, 15.997, 2.0358], [-3.9923, 16.0141, -2.0406], [-2.0012, 18.009, -6.5728], [-2.0822, 17.9377, -10.6698], [-10.004, 26.0072, -6.5613], [0.0, 16.0139, -2.0415], [-6.0034, 22.0062, -6.5693], [-6.0111, 22.0143, -10.6567], [-10.0042, 10.0215, -2.3596]]}}}, {"form": 2, "energy, eV": {"r²SCAN": 0.07, "PBEsol": 0.07, "RPBE": 0.07}, "in r²SCAN": {"parts": [{"part": "Al vacancy", "site's multiplicity and symmetry": "4, 4mm"}, {"part": "Zr on Al's site", "site's multiplicity and symmetry": "4, 4mm"}], "the parts' distances from each other, from an antisite's lattice site": [5.14], "its vibrations' entropy over form 1's, with thermal expansion, in k": 0.2, "its share of these defects at 300 °C": 0.22}}, {"form": 3, "energy, eV": {"r²SCAN": 0.14, "PBEsol": 0.14, "RPBE": 0.14}, "in r²SCAN": {"parts": [{"part": "Al vacancy", "site's multiplicity and symmetry": "4, 4mm"}, {"part": "Zr on Al's site", "site's multiplicity and symmetry": "4, 4mm"}], "the parts' distances from each other, from an antisite's lattice site": [5.66]}}, {"form": 4, "energy, eV": {"r²SCAN": 0.4, "PBEsol": 0.36, "RPBE": 0.36}, "in r²SCAN": {"parts": [{"part": "Al vacancy", "site's multiplicity and symmetry": "4, mmm."}, {"part": "Zr on Al's site", "site's multiplicity and symmetry": "4, -4m2"}], "the parts' distances from each other, from an antisite's lattice site": [4.31]}}, {"form": 5, "energy, eV": {"r²SCAN": 0.41, "PBEsol": 0.41, "RPBE": 0.4}, "in r²SCAN": {"parts": [{"part": "Al vacancy", "site's multiplicity and symmetry": "4, 4mm"}, {"part": "Zr on Al's site", "site's multiplicity and symmetry": "4, -4m2"}], "the parts' distances from each other, from an antisite's lattice site": [2.93]}}, {"form": 6, "energy, eV": {"r²SCAN": 0.47, "PBEsol": 0.4, "RPBE": 0.43}, "in r²SCAN": {"parts": [{"part": "Al vacancy", "site's multiplicity and symmetry": "4, mmm."}, {"part": "Zr on Al's site", "site's multiplicity and symmetry": "4, 4mm"}], "the parts' distances from each other, from an antisite's lattice site": [2.95]}}, {"form": 7, "energy, eV": {"r²SCAN": 0.52, "PBEsol": 0.5, "RPBE": 0.48}, "in r²SCAN": {"parts": [{"part": "Al vacancy", "site's multiplicity and symmetry": "4, 4mm"}, {"part": "Zr on Al's site", "site's multiplicity and symmetry": "4, -4m2"}], "the parts' distances from each other, from an antisite's lattice site": [4.96]}}, {"form": 8, "energy, eV": {"r²SCAN": 0.53, "PBEsol": 0.5, "RPBE": 0.52}, "in r²SCAN": {"parts": [{"part": "Al vacancy", "site's multiplicity and symmetry": "4, -4m2"}, {"part": "Zr on Al's site", "site's multiplicity and symmetry": "4, -4m2"}], "the parts' distances from each other, from an antisite's lattice site": [2.83], "other atoms far off any site, with that distance": [["Zr", 0.73]]}}, {"form": 9, "energy, eV": {"r²SCAN": 0.54, "PBEsol": 0.58, "RPBE": 0.6}, "in r²SCAN": {"parts": [{"part": "Al vacancy", "site's multiplicity and symmetry": "4, mmm."}, {"part": "Al vacancy", "site's multiplicity and symmetry": "4, mmm."}, {"part": "Zr interstitial", "neighbours": {"Al": "2 at 2.78, 2 at 2.84, 2 at 3.47", "Zr": "2 at 2.95"}}], "the parts' distances from each other": [2.83, 1.51, 1.5]}}, {"form": 10, "energy, eV": {"r²SCAN": 0.58, "PBEsol": 0.51, "RPBE": 0.53}, "in r²SCAN": {"parts": [{"part": "Al vacancy", "site's multiplicity and symmetry": "4, -4m2"}, {"part": "Zr on Al's site", "site's multiplicity and symmetry": "4, 4mm"}], "the parts' distances from each other, from an antisite's lattice site": [2.93]}}, {"form": 11, "energy, eV": {"r²SCAN": 0.63, "PBEsol": 0.56, "RPBE": 0.57}, "in r²SCAN": {"parts": [{"part": "Al vacancy", "site's multiplicity and symmetry": "4, -4m2"}, {"part": "Zr on Al's site", "site's multiplicity and symmetry": "4, 4mm"}], "the parts' distances from each other, from an antisite's lattice site": [4.96]}}, {"form": 12, "energy, eV": {"r²SCAN": 0.87, "PBEsol": 0.79, "RPBE": 0.78}, "in r²SCAN": {"parts": [{"part": "Al vacancy", "site's multiplicity and symmetry": "4, -4m2"}, {"part": "Zr on Al's site", "site's multiplicity and symmetry": "4, -4m2"}], "the parts' distances from each other, from an antisite's lattice site": [4.0]}}, {"form": 13, "energy, eV": {"r²SCAN": 1.14, "PBEsol": 1.1, "RPBE": 1.08}, "in r²SCAN": {"parts": [{"part": "Al vacancy", "site's multiplicity and symmetry": "4, 4mm"}, {"part": "Zr on Al's site", "site's multiplicity and symmetry": "4, mmm."}], "the parts' distances from each other, from an antisite's lattice site": [2.95]}}, {"form": 14, "energy, eV": {"r²SCAN": 1.2, "PBEsol": 1.17, "RPBE": 1.09}, "in r²SCAN": {"parts": ["Zr vacancy", {"part": "Zr on Al's site", "site's multiplicity and symmetry": "4, 4mm"}, {"part": "Zr on Al's site", "site's multiplicity and symmetry": "4, -4m2"}], "the parts' distances from each other, from an antisite's lattice site": [2.83, 3.02, 4.96]}}, {"form": 15, "energy, eV": {"r²SCAN": 1.37, "PBEsol": 1.26, "RPBE": 1.22}, "in r²SCAN": {"parts": [{"part": "Al vacancy", "site's multiplicity and symmetry": "4, 4mm"}, {"part": "Zr on Al's site", "site's multiplicity and symmetry": "4, mmm."}], "the parts' distances from each other, from an antisite's lattice site": [4.97]}}, {"form": 16, "energy, eV": {"r²SCAN": 1.4, "PBEsol": 1.33, "RPBE": 1.31}, "in r²SCAN": {"parts": [{"part": "Al vacancy", "site's multiplicity and symmetry": "4, mmm."}, {"part": "Zr on Al's site", "site's multiplicity and symmetry": "4, mmm."}], "the parts' distances from each other, from an antisite's lattice site": [4.0]}}, {"form": 17, "energy, eV": {"r²SCAN": 1.88, "PBEsol": 1.7, "RPBE": 1.67}, "in r²SCAN": {"parts": [{"part": "Al vacancy", "site's multiplicity and symmetry": "4, -4m2"}, {"part": "Zr on Al's site", "site's multiplicity and symmetry": "4, mmm."}], "the parts' distances from each other, from an antisite's lattice site": [5.15]}}], "hops, with energies likewise": [{"hop": 1, "from form": 8, "to form": 8, "moves": ["Zr goes 1.37 Å along about ⟨1-10⟩"], "saddle, eV": {"r²SCAN": 0.56, "PBEsol": 0.52, "RPBE": 0.55}}, {"hop": 2, "from form": 10, "to form": 1, "moves": ["Al goes 2.65 Å, from Al's site to Al's site"], "saddle, eV": {"r²SCAN": 1.0, "PBEsol": 0.92, "RPBE": 0.88}}, {"hop": 3, "from form": 5, "to form": 10, "moves": ["Zr goes 2.42 Å, from Al's site to Al's site"], "saddle, eV": {"r²SCAN": 1.18, "PBEsol": 1.06, "RPBE": 1.08}}, {"hop": 4, "from form": 10, "to form": 2, "moves": ["Al goes 2.81 Å, from Al's site to Al's site"], "saddle, eV": {"r²SCAN": 1.1, "PBEsol": 1.03, "RPBE": 0.99}}, {"hop": 5, "from form": 8, "to form": 12, "moves": ["Al goes 2.62 Å along about ⟨110⟩, from Al's site to Al's site"], "saddle, eV": {"r²SCAN": 1.35, "PBEsol": 1.2, "RPBE": 1.17}, "r²SCAN Vineyard prefactor from form 1, THz": 9.1}, {"hop": 6, "from form": 5, "to form": 4, "moves": ["Al goes 2.83 Å, from Al's site to Al's site"], "saddle, eV": {"r²SCAN": 1.32, "PBEsol": 1.29, "RPBE": 1.23}, "r²SCAN Vineyard prefactor from form 1, THz": 10.0}, {"hop": 7, "from form": 7, "to form": 8, "moves": ["Al goes 2.81 Å, from Al's site to Al's site"], "saddle, eV": {"r²SCAN": 1.33, "PBEsol": 1.26, "RPBE": 1.21}}, {"hop": 8, "from form": 6, "to form": 1, "moves": ["Al goes 2.82 Å, from Al's site to Al's site"], "saddle, eV": {"r²SCAN": 1.28, "PBEsol": 1.2, "RPBE": 1.15}}, {"hop": 9, "from form": 1, "to form": 11, "moves": ["Al goes 2.87 Å, from Al's site to Al's site"], "saddle, eV": {"r²SCAN": 1.36, "PBEsol": 1.25, "RPBE": 1.19}}, {"hop": 10, "from form": 13, "to form": 6, "moves": ["Zr goes 2.69 Å, from Al's site to Al's site"], "saddle, eV": {"r²SCAN": 1.68, "PBEsol": 1.55, "RPBE": 1.57}}, {"hop": 11, "from form": 15, "to form": 9, "moves": ["Al goes 2.85 Å, from Al's site to Al's site", "Zr goes 1.49 Å along about ⟨1-20⟩, from Al's site to off the sites"], "saddle, eV": {"r²SCAN": 1.74, "PBEsol": 1.85, "RPBE": 1.75}}, {"hop": 12, "from form": 8, "to form": 5, "moves": ["Al goes 3.18 Å, from Al's site to Al's site"], "saddle, eV": {"r²SCAN": 1.93, "PBEsol": 1.78, "RPBE": 1.69}}, {"hop": 13, "from form": 11, "to form": 14, "moves": ["Zr goes 2.74 Å, from Zr's site to Al's site"], "saddle, eV": {"r²SCAN": 2.06, "PBEsol": 1.97, "RPBE": 1.88}}, {"hop": 14, "from form": 17, "to form": 13, "moves": ["Al goes 2.8 Å, from Al's site to Al's site"], "saddle, eV": {"r²SCAN": 2.29, "PBEsol": 2.17, "RPBE": 2.08}, "r²SCAN Vineyard prefactor from form 1, THz": 25.0}, {"hop": 15, "from form": 14, "to form": 7, "moves": ["Zr goes 2.46 Å, from Al's site to Zr's site"], "saddle, eV": {"r²SCAN": 2.33, "PBEsol": 2.22, "RPBE": 2.09}}, {"hop": 16, "from form": 13, "to form": 16, "moves": ["Al goes 2.93 Å, from Al's site to Al's site"], "saddle, eV": {"r²SCAN": 2.41, "PBEsol": 2.23, "RPBE": 2.16}, "r²SCAN Vineyard prefactor from form 1, THz": 9.4}, {"hop": 17, "from form": 15, "to form": 17, "moves": ["Al goes 2.85 Å, from Al's site to Al's site"], "saddle, eV": {"r²SCAN": 2.55, "PBEsol": 2.35, "RPBE": 2.26}, "r²SCAN Vineyard prefactor from form 1, THz": 40.0}], "directions": {"in the basal plane": {"the hops in one period of r²SCAN's route, each in some orientation and sense": [6, 6, 3, 4, 4, 4, 4, 3], "limiting hop": {"r²SCAN": 6, "PBEsol": 5, "RPBE": 5}, "migration barrier, eV": {"r²SCAN": 1.32, "PBEsol": 1.2, "RPBE": 1.17, "spread": "0.15 eV, or 12% of their mean size"}, "form 1 isn't on this route, whose barrier from its own lowest form is, in eV": {"r²SCAN": 1.25, "PBEsol": 1.22, "RPBE": 1.16}, "activation energy, with its formation, eV": {"r²SCAN": 4.41, "PBEsol": 4.29, "RPBE": 3.87, "spread": "0.54 eV, or 13% of their mean size"}, "r²SCAN migration volume": 0.8, "rates": {"r²SCAN unstable mode, i THz": 4.1, "r²SCAN Vineyard prefactor from form 1, in the fixed cell, THz": 10.0, "prefactor with thermal expansion, as used, THz": 13.0, "prefactor in a method with another limiting hop or lowest form, from r²SCAN's vibrations of those, with thermal expansion, as used, THz": {"PBEsol": 21.0, "RPBE": 21.0}, "log10 of the passages over one such saddle each way, per second, over the number of defects in the lowest form": {"100 °C": {"r²SCAN": -4.7, "PBEsol": -2.8, "RPBE": -2.5, "spread": 2.2}, "300 °C": {"r²SCAN": 1.5, "PBEsol": 2.8, "RPBE": 3.0, "spread": 1.5}, "400 °C": {"r²SCAN": 3.2, "PBEsol": 4.4, "RPBE": 4.6, "spread": 1.4}}}, "log10 of the defect's own diffusion coefficient at 300 °C, in cm²/s": {"r²SCAN": -14.2, "PBEsol": -13.3, "RPBE": -13.0}, "limiting saddle, in r²SCAN": {"moving atoms": [{"element": "Al", "off the straight line": 0.28, "neighbours": {"Al": "2 at 2.54, 1 at 2.91, 1 at 3.06", "Zr": "2 at 2.75"}, "Bader charge": -0.63, "Bader volume": 22.4}], "structure": {"elements, in order": "Al148Zr51", "positions": [[-8.0115, 10.004, -8.6063], [0.0076, 2.017, -0.003], [-10.0589, 12.1751, -4.3282], [-10.0137, 10.0041, 2.1084], [-2.0031, 4.0217, -0.0044], [-4.0156, 6.0076, -0.0042], [-12.0211, 14.0508, -4.3084], [-14.0183, 16.0252, -4.3102], [-13.9865, 14.007, -2.1603], [-14.0016, 14.0081, 2.1665], [-7.9994, 14.0222, -8.6139], [-0.0003, 6.0211, -0.0106], [-7.9904, 14.0531, -4.3207], [-10.0069, 16.0424, -4.3186], [-10.0201, 14.0729, -2.1719], [-9.9924, 14.0235, 2.2071], [-6.028, 8.0325, -0.0038], [-9.1478, 10.004, -0.8257], [-6.0201, 8.0081, 4.2889], [-8.0116, 10.004, 4.2796], [-8.0033, 8.0031, 6.4356], [-8.0263, 8.0019, -6.3671], [-4.0187, 10.004, -8.5943], [-6.0195, 12.0043, -8.5994], [-4.0236, 10.004, -4.272], [-6.0311, 11.9971, -4.2897], [-6.073, 10.004, -2.1308], [-6.0173, 10.004, 2.1405], [-1.9988, 8.001, -0.0069], [-3.9876, 10.004, -0.001], [-12.0123, 18.0227, -4.3141], [-14.0221, 20.0081, -4.3166], [-14.0186, 18.0198, -2.1663], [-4.0138, 8.0037, -6.4139], [0.0006, 10.004, -8.6095], [-2.0015, 11.9951, -8.6032], [0.0051, 10.004, -4.2974], [-2.0028, 11.9983, -4.2955], [-1.9996, 10.004, -2.1667], [-12.0045, 20.0081, -6.4532], [-7.9894, 18.0153, -8.6216], [0.0037, 10.004, -0.0065], [-7.995, 18.0194, -4.3167], [-10.0035, 20.0081, -4.3141], [-10.0041, 18.0234, -2.1695], [0.0041, 8.0098, -6.4401], [4.0133, 10.004, -8.6093], [2.0075, 11.9945, -8.6082], [4.0352, 10.004, -4.3007], [2.0151, 11.9956, -4.3009], [2.019, 10.004, -2.1718], [-7.9937, 20.0081, -6.4541], [8.0148, 10.004, -8.6177], [6.0105, 12.001, -8.6057], [-1.8823, 20.0081, -12.8889], [-3.963, 22.0083, -12.9109], [-3.9309, 20.0081, -10.7878], [-3.983, 20.0081, -6.443], [-10.0173, 12.2318, 0.0361], [-12.0445, 14.0326, -0.0063], [-9.9917, 12.0031, 4.2927], [-12.0019, 14.0121, 4.3076], [-11.9915, 12.0023, 6.438], [-12.0099, 12.0349, -6.4476], [-6.028, 11.9756, -0.0038], [-7.9551, 14.0396, 0.0058], [-6.0201, 12.0, 4.2889], [-7.9986, 14.0122, 4.2992], [-8.0033, 12.005, 6.4356], [-8.0263, 12.0062, -6.3672], [-4.0066, 13.9885, -8.6078], [-5.9835, 16.0153, -8.6174], [-4.0089, 14.0013, -4.304], [-5.9932, 16.0324, -4.3161], [-5.9697, 14.0553, -2.1737], [-6.0111, 13.9987, 2.1611], [-1.9988, 12.0071, -0.0069], [-4.0156, 14.0004, -0.0042], [-12.0123, 21.9934, -4.3141], [-14.0183, 23.991, -4.3102], [-14.0186, 21.9964, -2.1663], [-4.0138, 12.0044, -6.4138], [0.0028, 13.9972, -8.6099], [-2.0404, 15.9795, -8.6185], [0.0075, 13.9906, -4.2969], [-1.9979, 16.0, -4.3046], [-1.9995, 14.0004, -2.163], [-12.0128, 23.9894, -6.4608], [-7.9894, 22.0009, -8.6216], [-0.0003, 13.987, -0.0106], [-7.9951, 21.9967, -4.3167], [-10.0069, 23.9737, -4.3186], [-10.0041, 21.9928, -2.1695], [0.0041, 11.9982, -6.4401], [4.0116, 13.9781, -8.6148], [2.049, 15.9725, -8.6063], [4.0132, 14.0001, -4.3026], [2.0055, 15.9999, -4.3129], [2.0138, 13.9974, -2.1731], [-7.9951, 23.9896, -6.4548], [-14.0107, 16.0236, 0.0043], [-16.0235, 18.0078, 0.0128], [-4.0089, 6.0067, -4.304], [-6.0311, 8.011, -4.2896], [-5.9697, 5.9528, -2.1737], [-6.011, 6.0093, 2.1611], [-10.0012, 16.015, 0.0023], [-12.0056, 18.017, 0.009], [0.0075, 6.0174, -4.2969], [-2.0028, 8.0098, -4.2955], [-1.9995, 6.0076, -2.163], [-12.0128, 16.0267, -6.4608], [-5.9925, 16.034, -0.0027], [-7.9965, 18.0176, 0.0039], [4.0132, 6.008, -4.3026], [2.0151, 8.0125, -4.3009], [2.0138, 6.0107, -2.1731], [-7.9951, 16.0265, -6.4548], [-3.9707, 18.0133, -8.6233], [-5.9837, 20.0081, -8.6207], [-3.9906, 18.0109, -4.3098], [-5.9912, 20.0081, -4.3151], [-5.9907, 18.0208, -2.1688], [4.0164, 8.0087, -6.436], [-2.0031, 15.9864, -0.0043], [-3.9935, 18.0111, 0.0064], [-2.0171, 15.9613, -12.9205], [-3.963, 18.0078, -12.9109], [-3.9825, 16.0051, -10.7725], [-3.9976, 16.004, -6.4456], [-0.0133, 17.7803, -8.5761], [-1.9259, 20.0081, -8.6], [0.0123, 18.009, -4.3195], [-1.9905, 20.0081, -4.3093], [-1.9875, 18.0098, -2.1742], [-2.0058, 17.9772, -15.0598], [-7.9994, 25.994, -8.6139], [0.0076, 17.9911, -0.003], [2.0136, 15.959, -12.9329], [-0.0549, 17.837, -12.9404], [-0.016, 15.9392, -10.7841], [0.0116, 15.9887, -6.4051], [-3.9707, 22.0029, -8.6233], [-5.9835, 24.0008, -8.6174], [-3.9906, 22.0052, -4.3098], [-5.9932, 23.9838, -4.3161], [-5.9908, 21.9954, -2.1688], [4.0164, 11.9994, -6.436], [-10.0464, 10.004, -6.5968], [-9.9958, 10.004, 6.5653], [-4.0058, 4.0118, 2.042], [-3.9875, 3.9875, -2.0443], [-10.0131, 14.0523, -6.5938], [0.0078, 4.0085, -2.0415], [-8.017, 8.0117, 2.014], [-7.9786, 7.8358, -2.039], [-6.016, 10.004, -6.5532], [-16.0177, 20.0081, -2.0398], [-4.009, 8.0112, 2.0321], [-4.0043, 8.0029, -2.0311], [-2.0031, 10.004, -6.5589], [-12.0113, 20.0081, -2.0406], [-10.0003, 18.0175, -6.5769], [0.0094, 8.008, -2.0485], [2.0109, 10.004, -6.563], [-7.9959, 20.0081, -2.048], [6.0252, 10.004, -6.5562], [-3.9897, 20.0081, -2.0424], [-12.0061, 12.0223, 2.0556], [-11.9522, 12.0119, -2.0308], [-8.017, 11.9963, 2.014], [-7.9786, 12.1722, -2.039], [-6.0026, 14.0227, -6.5801], [-6.0011, 14.004, -10.652], [-4.009, 11.9969, 2.0321], [-4.0043, 12.0052, -2.0311], [-2.0012, 13.9931, -6.5633], [-2.0107, 13.9715, -10.6577], [-10.0003, 21.9986, -6.5769], [0.0094, 12.0, -2.0485], [2.0098, 13.9903, -6.5621], [2.0081, 13.9688, -10.6655], [-16.0067, 15.9894, 2.0321], [-16.0052, 16.0081, -2.0398], [-12.0052, 16.0189, 2.0488], [-12.0147, 16.0406, -2.0455], [-7.9943, 16.0218, 2.0501], [-7.9959, 16.0433, -2.0533], [-5.9863, 18.0151, -6.5783], [-5.9715, 18.016, -10.6586], [-4.0058, 15.9963, 2.042], [-3.9875, 16.0206, -2.0443], [-2.0021, 17.9898, -6.5566], [-1.9481, 18.0002, -10.643], [-10.0131, 25.9638, -6.5938], [0.0078, 15.9996, -2.0415], [-5.9863, 22.001, -6.5783], [-5.9715, 22.0002, -10.6586], [-8.2722, 10.004, -4.0901]]}}}, "along c": {"the hops in one period of r²SCAN's route, each in some orientation and sense": [16, 16, 10, 8, 2, 3, 12, 7, 15, 13, 9, 8, 10], "limiting hop": {"r²SCAN": 16, "PBEsol": 16, "RPBE": 16}, "migration barrier, eV": {"r²SCAN": 2.41, "PBEsol": 2.23, "RPBE": 2.16, "spread": "0.25 eV, or 11% of their mean size"}, "activation energy, with its formation, eV": {"r²SCAN": 5.5, "PBEsol": 5.32, "RPBE": 4.86, "spread": "0.64 eV, or 12% of their mean size"}, "r²SCAN migration volume": 4.3, "rates": {"r²SCAN unstable mode, i THz": 4.6, "r²SCAN Vineyard prefactor from form 1, in the fixed cell, THz": 9.4, "prefactor with thermal expansion, as used, THz": 30.0, "log10 of the passages over one such saddle each way, per second, over the number of defects in the lowest form": {"100 °C": {"r²SCAN": -19.1, "PBEsol": -16.6, "RPBE": -15.7, "spread": 3.4}, "300 °C": {"r²SCAN": -7.7, "PBEsol": -6.1, "RPBE": -5.5, "spread": 2.2}, "400 °C": {"r²SCAN": -4.6, "PBEsol": -3.2, "RPBE": -2.7, "spread": 1.9}}}, "log10 of the defect's own diffusion coefficient at 300 °C, in cm²/s": {"r²SCAN": -22.3, "PBEsol": -20.7, "RPBE": -19.9}, "limiting saddle, in r²SCAN": {"moving atoms": [{"element": "Al", "off the straight line": 0.26, "neighbours": {"Al": "2 at 2.54, 1 at 3.23", "Zr": "2 at 2.72, 1 at 2.81"}, "Bader charge": -0.7, "Bader volume": 22.6}], "structure": {"elements, in order": "Al148Zr51", "positions": [[-0.0118, 1.9745, -0.0083], [-8.0032, 10.0089, -4.2845], [-9.9935, 12.0104, -4.3008], [-9.9985, 9.9978, -2.1679], [-10.0032, 9.9948, 2.1974], [-1.9957, 3.9865, -0.0048], [-3.9988, 5.9999, -0.003], [-11.9999, 14.0007, -4.3087], [-13.9799, 16.0012, -4.3162], [-13.9805, 13.9873, -2.1687], [-14.0093, 14.009, 2.1607], [-8.0032, 13.9492, -8.6184], [0.0069, 5.9935, -0.0056], [-8.0032, 14.0022, -4.3124], [-9.9961, 16.0011, -4.3114], [-9.9959, 13.9996, -2.1717], [-9.9977, 13.9982, 2.18], [-5.998, 8.0014, 0.0039], [-8.0032, 9.9964, 0.0082], [-6.0019, 7.9784, 4.318], [-8.0032, 9.9626, 4.3357], [-8.0032, 8.0088, -6.4226], [-3.9867, 10.0379, -8.6191], [-5.9906, 11.9785, -8.6204], [-3.9829, 10.0068, -4.3059], [-6.0129, 12.0104, -4.3008], [-6.0079, 9.9978, -2.1679], [-6.0032, 9.9948, 2.1975], [-1.9925, 8.0029, -0.0041], [-3.9891, 10.0036, 0.0033], [-11.9858, 18.0046, -4.3187], [-13.9866, 20.0053, -4.3022], [-13.9712, 17.989, -2.179], [-3.9689, 7.9824, -6.4217], [0.0028, 9.9987, -8.615], [-1.9875, 12.0066, -8.6165], [0.0048, 10.0097, -4.3029], [-1.9956, 12.0077, -4.3035], [-1.996, 10.0084, -2.1641], [-11.9987, 20.0111, -6.4512], [-8.0032, 18.0079, -8.6179], [-0.0005, 10.0076, -0.0062], [-8.0032, 18.0067, -4.3151], [-9.9967, 20.0128, -4.3154], [-9.9979, 18.0057, -2.1751], [0.0033, 8.002, -6.4443], [3.9988, 9.9987, -8.615], [2.0008, 12.0021, -8.6173], [3.9968, 10.0097, -4.3029], [2.0008, 12.0186, -4.2972], [2.0008, 10.0087, -2.1736], [-8.0032, 20.0097, -6.4519], [7.9883, 10.0378, -8.6191], [5.9892, 12.0067, -8.6165], [-2.0196, 20.0109, -12.918], [-4.0069, 22.0118, -12.9157], [-4.0064, 20.0124, -10.7763], [-4.0077, 20.0112, -6.4512], [-10.004, 11.9943, 0.0082], [-11.9868, 13.9978, -0.0003], [-9.9951, 12.0001, 4.3092], [-12.0049, 14.0004, 4.3047], [-12.0165, 12.0064, 6.4554], [-12.0236, 12.0175, -6.4565], [-6.0024, 11.9943, 0.0082], [-8.0032, 14.0036, 0.0041], [-6.0113, 12.0001, 4.3093], [-8.0032, 13.9982, 4.3116], [-8.0032, 11.95, 6.4721], [-8.0032, 11.9759, -6.4812], [-4.0067, 13.9905, -8.6169], [-6.0093, 15.9975, -8.6178], [-4.0065, 14.0007, -4.3087], [-6.0104, 16.0011, -4.3114], [-6.0105, 13.9996, -2.1717], [-6.0087, 13.9982, 2.18], [-1.9908, 12.0213, -0.0032], [-4.0196, 13.9978, -0.0003], [-11.9974, 22.0122, -4.3158], [-14.0056, 24.0044, -4.3075], [-13.9939, 22.0104, -2.1567], [-3.9828, 12.0175, -6.4564], [0.0008, 14.0069, -8.6153], [-2.0036, 16.0039, -8.6152], [0.0048, 14.0089, -4.3121], [-2.0265, 16.0012, -4.3162], [-2.0259, 13.9873, -2.1687], [-12.0012, 24.0131, -6.4515], [-8.0032, 22.0026, -8.6174], [0.0346, 14.049, -0.0104], [-8.0032, 22.0211, -4.325], [-10.0022, 24.023, -4.3233], [-9.9979, 22.0122, -2.1869], [0.0041, 12.0055, -6.4336], [4.0008, 14.0069, -8.6153], [2.0008, 16.0051, -8.6097], [3.9969, 14.0089, -4.3121], [2.0008, 16.0264, -4.2584], [2.0008, 14.0747, -2.1435], [-8.0032, 24.0367, -6.4829], [-13.9972, 15.9699, -0.0042], [-15.7883, 18.0194, 0.0234], [-3.9964, 5.9959, -4.3121], [-6.003, 7.9875, -4.2982], [-6.0051, 6.0016, -2.1728], [-6.0054, 6.0006, 2.1878], [-9.9987, 16.0073, -0.0004], [-12.011, 18.0017, -0.0029], [0.0063, 5.9975, -4.3057], [-1.9875, 7.9989, -4.2989], [-1.9997, 5.9997, -2.1784], [-12.0009, 16.0044, -6.4419], [-6.0078, 16.0073, -0.0004], [-8.0032, 18.0063, -0.0036], [3.9953, 5.9975, -4.3057], [2.0008, 8.0036, -4.3025], [2.0008, 5.9959, -2.1748], [-8.0032, 16.001, -6.4512], [-4.0099, 18.0069, -8.6163], [-6.002, 20.0116, -8.6184], [-4.0206, 18.0047, -4.3188], [-6.0098, 20.0128, -4.3154], [-6.0085, 18.0057, -2.1751], [3.9983, 8.002, -6.4443], [-2.0093, 15.9699, -0.0042], [-3.9954, 18.0017, -0.0029], [-2.006, 16.0, -12.9243], [-4.015, 18.0029, -12.911], [-4.0027, 16.0038, -10.7906], [-4.0056, 16.0044, -6.4419], [-0.0044, 18.0054, -8.6083], [-2.0133, 20.0077, -8.6089], [-0.0005, 17.9824, -4.2942], [-2.0198, 20.0053, -4.3022], [-2.0353, 17.989, -2.1791], [-2.0335, 17.9864, -15.0339], [-8.0032, 27.2736, -9.5623], [-0.2182, 18.0194, 0.0234], [2.0008, 15.9997, -12.9399], [0.0006, 17.9916, -12.9104], [0.0027, 16.0056, -10.785], [0.003, 16.0046, -6.4244], [-4.0116, 22.0253, -8.6154], [-6.037, 24.053, -8.6226], [-4.009, 22.0122, -4.3158], [-6.0043, 24.023, -4.3233], [-6.0085, 22.0122, -2.1869], [3.9975, 12.0055, -6.4337], [-10.0725, 10.0073, -6.4844], [-10.0632, 9.9817, 6.5085], [-4.0028, 4.0006, 2.0321], [-4.0058, 4.0017, -2.044], [-10.0075, 14.0083, -6.5665], [-0.0023, 4.0015, -2.0544], [-8.0032, 7.9977, 2.0423], [-8.0032, 7.9989, -2.0252], [-5.934, 10.0073, -6.4844], [-15.9473, 19.9857, -2.1037], [-3.9925, 8.0016, 2.0346], [-3.9974, 8.0026, -2.0378], [-1.9896, 10.004, -6.5694], [-11.9886, 20.0085, -2.0493], [-9.9997, 18.0047, -6.5775], [0.0028, 8.002, -2.045], [2.0008, 10.0025, -6.5728], [-8.0032, 20.0074, -2.0465], [5.9912, 10.004, -6.5694], [-4.0179, 20.0085, -2.0493], [-12.0069, 12.0034, 2.0406], [-11.9967, 11.9965, -2.0381], [-8.0032, 11.9975, 2.0396], [-8.0032, 12.0031, -2.0219], [-5.9989, 14.0083, -6.5665], [-6.0001, 14.0056, -10.6665], [-3.9995, 12.0034, 2.0406], [-4.0098, 11.9965, -2.0381], [-1.9996, 14.0047, -6.5801], [-1.9966, 14.0057, -10.6562], [-9.9979, 22.0155, -6.5808], [0.0095, 12.0196, -2.0421], [2.0008, 13.9992, -6.5846], [2.0008, 14.004, -10.6491], [-15.9949, 16.0093, 2.046], [-15.9134, 15.9664, -2.09], [-11.9912, 15.9969, 2.0416], [-11.9836, 15.9978, -2.0458], [-8.0032, 16.008, 2.0374], [-8.0032, 16.0057, -2.042], [-6.0067, 18.0047, -6.5775], [-6.0052, 18.006, -10.6572], [-4.0153, 15.9969, 2.0416], [-4.0228, 15.9978, -2.0458], [-2.0099, 18.0057, -6.5776], [-2.005, 18.0067, -10.65], [-10.0156, 26.0133, -6.5661], [-0.093, 15.9664, -2.09], [-6.0085, 22.0155, -6.5809], [-6.0119, 22.0237, -10.6542], [-8.0032, 9.91, -8.6053]]}}}}, "in a cell of 128 sites, which isn't used": {"effective formation energy, eV": {"r²SCAN": 3.13, "PBEsol": 3.13, "RPBE": 2.75}, "migration barrier, eV": {"in the basal plane": {"r²SCAN": 1.23, "PBEsol": 1.2, "RPBE": 1.13}, "along c": {"r²SCAN": 2.22, "PBEsol": 2.22, "RPBE": 2.14}}}, "for reference, copper's vacancy, calculated alike": {"migration barrier, eV": {"r²SCAN": 0.81, "PBEsol": 0.82, "RPBE": 0.69}, "activation energy, with its formation, eV": {"r²SCAN": 1.96, "PBEsol": 2.07, "RPBE": 1.68}}, "doubts": ["Some of these results are doubtful; see the notes after them."], "notes_on_the_results": {"doubts": ["From r²SCAN with 128 sites to r²SCAN with the 200 that are used, its barrier along c goes from 2.22 to 2.41 eV. That may come from the cell, or from a form or route that one search missed."]}, "run_times": ["r²SCAN relaxation of the crystal, and its stresses in each functional, in our DFT code (8 atoms): 140 s on 16 vCPUs (AMD EPYC).", "r²SCAN relaxation in our DFT code, 16 runs (127 to 128 atoms): 16 to 71 s each on 16 vCPUs (AMD EPYC, Intel Xeon).", "r²SCAN single point, with a search for lower electronic states, in our DFT code, 13 runs (128 to 199 atoms): 191 to 1,193 s each on 16 vCPUs (AMD EPYC, Intel Xeon).", "PBEsol single point, with a search for lower electronic states, in our DFT code, 29 runs (127 to 128 atoms): 12 to 21 s each on one H200.", "RPBE single point, with a search for lower electronic states, in our DFT code, 23 runs (127 to 128 atoms): 12 to 27 s each on one H200.", "r²SCAN vibrations in our DFT code, 4 runs (127 to 128 atoms): 14 to 335 s each on one H200.", "search for forms and paths on a learned potential, 2 runs (127 to 199 atoms): 3,321 to 8,565 s each on 16 vCPUs (AMD EPYC).", "r²SCAN single points on proposed structures in our DFT code, 9 runs (127 atoms): 86 to 226 s each on 16 vCPUs (AMD EPYC).", "r²SCAN climbing-image elastic band in our DFT code, 14 runs (127 atoms): 17 to 30 s each on one H200.", "r²SCAN relaxation in our DFT code (127 atoms): 9 s on one H200.", "r²SCAN single point, with a search for lower electronic states, in our DFT code, 24 runs (127 atoms): 16 to 33 s each on one H200.", "r²SCAN single point, with a search for lower electronic states, in our DFT code, 33 runs (127 to 200 atoms): 18 to 33 s each on one H100.", "RPBE single point, with a search for lower electronic states, in our DFT code, 35 runs (127 to 200 atoms): 14 to 27 s each on one H100.", "r²SCAN vibrations in our DFT code, 3 runs (127 to 200 atoms): 17 to 372 s each on one H100.", "search for forms and paths on a learned potential (127 atoms): 2,337 s on 32 vCPUs (AMD EPYC).", "r²SCAN single points on proposed structures in our DFT code, 10 runs (127 to 199 atoms): 12 to 19 s each on one H100.", "r²SCAN relaxation in our DFT code, 21 runs (127 to 200 atoms): 8 to 17 s each on one H100.", "r²SCAN climbing-image elastic band in our DFT code, 21 runs (127 to 199 atoms): 19 to 40 s each on one H100.", "PBEsol single point, with a search for lower electronic states, in our DFT code, 31 runs (127 to 200 atoms): 13 to 28 s each on one H100.", "r²SCAN vibrations, for some of the atoms, in our DFT code, 32 runs (127 to 199 atoms): 81 to 118 s each on one H100.", "RPBE single point, with a search for lower electronic states, in our DFT code, 12 runs (199 atoms): 200 to 762 s each on 16 vCPUs (AMD EPYC, Intel Xeon).", "PBEsol single point, with a search for lower electronic states, in our DFT code, 10 runs (199 atoms): 145 to 737 s each on 16 vCPUs (AMD EPYC, Intel Xeon)."]}